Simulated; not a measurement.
{"reaction": "Ta(CH3)3Cl2 + BH3 → TaH(CH3)2Cl2 + BH2CH3", "what": "Exchange of ligands in the gas: CH3 on Ta changes places with H on the B of BH3.", "about": "One reaction of two uncharged molecules in the gas. The first is a precursor for atomic layer or chemical vapour deposition, a fragment of one or the product of its earlier exchanges, and the other a co-reactant, etchant, by-product or radical that it may meet. Such reactions run where doses overlap, and are only analogues of those on a surface. The reaction was listed by rule, so the same pair may react faster in another way, and its molecules may never have been made. Each is taken as a monomer, though some, such as BH3 and many of Al's, dimerise. Formulas show which atoms are joined, and no multiple bonds.", "method": {"program": "PySCF 2.15.1, in Gaussian basis sets with density fitting. Elements beyond Kr have scalar-relativistic core potentials, and lighter ones no relativity.", "search": "The learned potential OrbMol-v2 searched each molecule's shapes, conformers and spins. It sought the path from random guesses with the bonds half made, and by drawing the free molecules together, and followed each saddle down on both sides. Isomers of one complex are taken to interconvert freely.", "structures": "The lowest few forms of each molecule and the lowest path's saddles were relaxed in ωB97X-D3(BJ), in def2-TZVP with def2-SVP on C and H. So were that path's intermediates, and the reactants' complex and the deepest one where the potential binds them by over 34 kJ/mol, in one whole spin. That functional also gave the harmonic vibrations (by finite differences), the dipoles, the Mayer bond orders and the Hirshfeld charges, whose free atoms are spherical, spin-restricted Hartree–Fock ones.", "energies": "Single points on those structures in def2-TZVPD, with no counterpoise correction. ωB97M-V is the main method, and each molecule has the spin that is lowest in it. Open shells are unrestricted, and so is a singlet saddle, pair's complex or molecule with a partly filled d shell, where ωB97X-D3(BJ) finds that lower. Those states were tested for stability only in that functional, from which the others start. The d⁰ molecules of Cr, Ru and Os were tested too, unless a doubt says otherwise, but are taken as open shells only where all four functionals prefer that by 8 kJ/mol or more, since exact exchange favours it. Other singlet molecules are restricted and untested. r²SCAN has no exact exchange, and usually puts barriers too low. Spin–orbit coupling is left out, but for the levels of free O, OH and halogen atoms, which are from separate first-order PBE0 runs in our DFT code.", "CCSD(T)": "On restricted Hartree–Fock orbitals with a frozen core, in def2-TZVPP, plus MP2's change on going to def2-QZVPP. It isn't extrapolated to a complete basis. Transition metals' outer s and p shells, and the d shells of Ga to Br and In to I, are correlated in these valence bases with no counterpoise correction, which overbinds their saddles and complexes (by up to 26 kJ/mol, or 39%, in a few tests in MP2).", "thermal_terms": "Ideal gases at 1 bar, of rigid rotors with unscaled harmonic vibrations, each in one conformer. The entropy of modes under about 100 cm⁻¹ is damped by Grimme's formula. All the methods share these terms.", "rates": "Transition-state theory from the free reactants over each saddle, with Eckart's tunnelling. That is in series with their meeting, as hard spheres 5 Å across, and with the products' parting, by detailed balance with such a meeting (or for a single product, with its falling apart at kT/h). They're forward rates, in the limit of high pressure, with any complex in a steady state. An error of 10 kJ/mol changes one eightfold at 300 °C. The shared entropies' error can be tenfold too, and isn't in the spread."}, "known_errors": ["Against measurements on small molecules, ωB97M-V missed three of our five marks. Its reaction enthalpies are off by 7 kJ/mol on average (8%) in 27 cases with no transition metal, which passed, and by 20 (24%) in 14 with one, which missed. Its 16 rates of abstraction are off threefold on average, which passed. Its 12 other rates are off twentyfold, and their changes between like cases by 106%, which missed. The worst are its only two of transition metals: Ti(NMe2)4 with NH3 is ten million times too slow, for no known reason, and Fe(CO)4 with H2, which changes spin, 20,000 times too fast. Its 20 activation energies are off by 7 kJ/mol (42%), which missed. In that order CCSD(T), which lacks that Ti case, is off by 6%, 16%, elevenfold, eightfold and 21%. Four more cases have no calculated rate. Nearly all the rates are of silanes and germanes, and none is of Mo, W, Ru, Rh or Ir, nor of an exchange between centres, a silylation, an addition to an oxo or a transfer of O.", "In 47 random cases with a rate, most of them small, a separate search from other random starts gave one over ten times higher in 1 (2%), by 300,000 times, and over ten times lower in 2.", "DFT refines only the potential's lowest saddle for a stage, unless that fails. "], "molecules": {"Ta(CH3)3Cl2": {"spin": "singlet", "reacting_bonds": ["Ta–C 2.14 Å, order 1.10"], "charges_e": ["Ta +0.68"], "dipole_D": 0.05, "symmetry_number": 6}, "BH3": {"spin": "singlet", "reacting_bonds": ["B–H 1.20 Å, order 0.98"], "charges_e": ["B +0.18"], "dipole_D": 0.0, "symmetry_number": 6}, "TaH(CH3)2Cl2": {"spin": "singlet", "reacting_bonds": ["Ta–H 1.75 Å, order 0.98"], "charges_e": ["Ta +0.63"], "dipole_D": 1.78, "symmetry_number": 2}, "BH2CH3": {"spin": "singlet", "reacting_bonds": ["B–C 1.56 Å, order 1.16"], "charges_e": ["B +0.18"], "dipole_D": 0.71, "symmetry_number": 1}}, "reaction_enthalpy_at_298_K_kJ_mol": {"ωB97M-V": -19.6, "PW6B95-D3(BJ)": -20.4, "PBE0-D3(BJ)": -22.6, "r²SCAN-D4": -20.9, "CCSD(T)": -12.7, "range": "9.9 kJ/mol, 51% of their mean size", "signs": "agree"}, "of_which_zero_point_kJ_mol": 4.0, "reaction_entropy_at_298_K_J_mol_K": 28.6, "ωB97M-V_reaction_free_energy_at_1_bar_kJ_mol": {"100 °C": -30.6, "200 °C": -33.8, "300 °C": -37.0, "400 °C": -40.2}, "paths": [{"whole_spin": "singlet", "tries": 64, "path": "The lowest found. A lower one may exist.", "stages": [{"no_barrier": "On the potential the free reactants can fall together into an intermediate with both the old and the new bonds with no barrier. ωB97X-D3(BJ) single points at 20 places on that approach, from +27 to -100 kJ/mol over those molecules in their lowest spins, show none over 4 kJ/mol, though one between two of them wouldn't show, and that functional and basis tend to bind more than ωB97M-V does."}, {"no_barrier": "On the potential the free products can fall together into an intermediate with both the old and the new bonds with no barrier. ωB97X-D3(BJ) single points at 24 places on that approach, from +19 to -73 kJ/mol over those molecules in their lowest spins, show none over 4 kJ/mol, though one between two of them wouldn't show, and that functional and basis tend to bind more than ωB97M-V does."}], "lowest_complexes_found": [{"what": "the products' complex", "enthalpy_over_the_free_reactants_at_298_K_kJ_mol": {"ωB97M-V": -146.6, "PW6B95-D3(BJ)": -160.4, "PBE0-D3(BJ)": -166.5, "r²SCAN-D4": -155.9, "range": "19.9 kJ/mol, 13% of their mean size", "signs": "agree"}, "entropy_at_298_K_J_mol_K": -167.1, "parting": ["Ta–C 3.83 Å, order 0.00", "B–H 1.27 Å, order 0.57"], "forming": ["Ta–H 2.00 Å, order 0.35", "B–C 1.57 Å, order 1.27"], "other_bonds_between_the_two": ["Ta–B 2.26 Å, order 0.64", "Ta–H 2.00 Å, order 0.35", "Ta–H 2.08 Å, order 0.30"], "charge_on_the_first_reactants_atoms_e": 0.05}, {"what": "an intermediate with both the old and the new bonds", "enthalpy_over_the_free_reactants_at_298_K_kJ_mol": {"ωB97M-V": -73.9, "PW6B95-D3(BJ)": -86.2, "PBE0-D3(BJ)": -90.6, "r²SCAN-D4": -83.9, "range": "16.7 kJ/mol, 20% of their mean size", "signs": "agree"}, "entropy_at_298_K_J_mol_K": -174.5, "parting": ["Ta–C 2.38 Å, order 0.38", "B–H 1.28 Å, order 0.49"], "forming": ["Ta–H 1.92 Å, order 0.43", "B–C 1.65 Å, order 0.88"], "other_bonds_between_the_two": ["Ta–B 2.55 Å, order 0.32"], "charge_on_the_first_reactants_atoms_e": 0.24}, {"what": "the reactants' complex", "enthalpy_over_the_free_reactants_at_298_K_kJ_mol": {"ωB97M-V": -56.6, "PW6B95-D3(BJ)": -65.9, "PBE0-D3(BJ)": -70.2, "r²SCAN-D4": -63.7, "range": "13.6 kJ/mol, 21% of their mean size", "signs": "agree"}, "entropy_at_298_K_J_mol_K": -159.0, "parting": ["Ta–C 2.15 Å, order 1.14", "B–H 1.26 Å, order 0.62"], "forming": ["Ta–H 1.99 Å, order 0.31", "B–C 3.15 Å, order 0.00"], "other_bonds_between_the_two": ["Ta–B 2.77 Å, order 0.17", "Cl–B 1.93 Å, order 0.72"], "charge_on_the_first_reactants_atoms_e": 0.2}]}], "rates": {"no_saddle": "The methods enter only by the reaction's free energy, so their agreement says nothing of the rate's error.", "°C": [100, 200, 300, 400], "log10_rate_constant_cm3_per_molecule_and_s": {"hard spheres": [-9.2, -9.2, -9.1, -9.1]}, "ωB97M-V_log10_chance_per_collision": [0.0, 0.0, 0.0, 0.0], "ωB97M-V_limited_at_300_°C_by": "the reactants' meeting, so this is only a ceiling, and the need to line up can make the real rate far lower"}, "run_times": ["search over shapes, conformers and spins, with the learned potential OrbMol-v2, 4 runs (4 to 15 atoms): 12 to 43 s each on 4 vCPUs (AMD EPYC, Intel Xeon).", "ωB97X-D3(BJ) relaxations and vibrations, and single points in four functionals, in PySCF, 2 runs (12 to 15 atoms): 304 to 556 s each on 8 vCPUs (AMD EPYC).", "ωB97X-D3(BJ) relaxations and vibrations, and single points in four functionals, in PySCF, 2 runs (4 to 7 atoms): 14 to 70 s each on 4 vCPUs (AMD EPYC, Intel Xeon).", "search for a reaction's path, with the learned potential OrbMol-v2 (19 atoms): 304 s on 16 vCPUs (Intel Xeon).", "ωB97X-D3(BJ) single points along a path, in PySCF, 2 runs (19 atoms): 196 to 251 s each on 8 vCPUs (AMD EPYC).", "ωB97X-D3(BJ) relaxation of a complex, its vibrations, and single points in four functionals, in PySCF, 3 runs (19 atoms): 986 to 1,140 s each on 8 vCPUs (AMD EPYC).", "CCSD(T) in a triple-zeta basis, and MP2 in that and a quadruple-zeta one, in PySCF, 2 runs (12 to 15 atoms): 1,436 to 2,307 s each on 16 vCPUs (AMD EPYC).", "CCSD(T) in a triple-zeta basis, and MP2 in that and a quadruple-zeta one, in PySCF, 2 runs (4 to 7 atoms): 5 to 24 s each on 4 vCPUs (AMD EPYC)."]}